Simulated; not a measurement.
{"formula": "Sr3In2(PO4)4", "space_group": "P2_1/c", "property": "Bader charges", "method": {"name": "r²SCAN, with Bader's analysis of the density", "program": "our DFT code", "known_error": "In our tests on over 100 crystals, our DFT code's and VASP's mean charges of an element differed by 0.01 e in the median, and by about 0.3 e at most, in perchlorates, where our DFT code's match a calculation with all the electrons."}, "notes": ["Sites are numbered by element in the order of the structure's list, and are given only where an element's atoms differ by 0.05 e or more.", "A Bader charge is not an oxidation state: in a salt it's usually smaller, and in an alloy it also counts how the atoms share the space.", "Our own script averages the atoms' charges, and gives any maximum of the density on a bond between two like atoms of a non-metal or metalloid to those atoms.", "The remaining notes are on the crystal's structure and ground state.", "The gap in r²SCAN is typically 20 to 30% too narrow, by our tests."], "structure": {"cell": {"a": 8.721, "b": 9.716, "c": 8.89, "beta": 116.03}, "sites": [["Sr", "2a", 0, 0, 0], ["Sr", "4e", 0.2493, 0.158, 0.4483], ["In", "4e", 0.265, 0.6359, 0.27], ["P", "4e", 0.0321, 0.6333, 0.8499], ["P", "4e", 0.4098, 0.5784, 0.6954], ["O", "4e", 0.0408, 0.5087, 0.2303], ["O", "4e", 0.0749, 0.704, 0.7163], ["O", "4e", 0.0972, 0.2236, 0.6251], ["O", "4e", 0.1932, 0.5979, 0.0098], ["O", "4e", 0.2833, 0.6204, 0.5166], ["O", "4e", 0.3257, 0.0377, 0.2474], ["O", "4e", 0.4155, 0.0407, 0.7963], ["O", "4e", 0.4485, 0.7048, 0.816]], "relaxed_in": "r²SCAN", "starting_structure": "a guess, made by putting other elements into another crystal's structure, and relaxing or resizing it with learned potentials"}, "values": {"mean_charges_e": {"Sr": 1.7, "In": 2.12, "P": 3.87, "O": -1.55}, "charges_of_unlike_sites_e": {"O1": -1.56, "O2": -1.54, "O3": -1.58, "O4": -1.54, "O5": -1.54, "O6": -1.59, "O7": -1.54, "O8": -1.53}, "mean_basin_volumes_Å3": {"Sr": 18.0, "In": 11.5, "P": 2.8, "O": 15.6}}, "ground_state": {"method": "r²SCAN", "program": "our DFT code", "energy_above_hull_meV_per_atom": 0, "magnetic_order": "none"}, "run_times": {"this_property": ["Our DFT code, r²SCAN single point with Bader charges (50 atoms, 60 k-points): 38 s on 16 vCPUs (AMD EPYC)."]}}